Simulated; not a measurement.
{"title": "Ordered monolayers of R–COOH (R = 12,12,12-trifluorododecyl) on bare Ta(110)", "method": "Plane-wave PAW DFT in VASP 6.6.1, at 0 K with no vibrations. rev-vdW-DF2 relaxed the structures, and r²SCAN+rVV10, optB88-vdW and BEEF-vdW are single points on those. The three vdW-DFs use VASP's recommended PAW datasets at 500 eV, and r²SCAN+rVV10 harder ones at 600 eV. The single points have real-space projectors, a dipole correction and on a metal a finer mesh of k-points than the relaxations. Smearing is Gaussian, of 0.15 eV on a metal and otherwise 0.03, and energies are extrapolated to none. At each density, rigid molecules with extended chains were packed from random starts, the learned potential PET-MAD-S with D3 relaxed and varied the best of those, and DFT relaxed the lowest few. The free molecule is the lowest of up to four conformers, with its chain extended. A second search on the potential began from the lowest arrangements of the heads and their protons that it had found with ethyl tails.", "known_errors": "This kind of calculation missed our marks against measured monolayers, each of which was compared at its measured density, or else at the one with the lowest energy per molecule. For 33 layers the change of work function was off by 0.5 to 0.6 eV (69 to 87%, by the functional), mostly too negative, which is about as poor as guessing one value. Only 8 of those were measured from a clean face, and there rev-vdW-DF2 was off by 0.4 eV (56%). The tilts of 22 were off by 23° (109%), mostly too large. The thicknesses of 13 were off by 18%, and the densities of 18 by 19%, both mostly too small. The energies are unchecked. A second, harder search of 55 random layers found a packing over 0.1 eV lower for 3 of them, by up to 0.3 eV (16%). It moved their changes of work function, which depend strongly on the packing, by about 0.14 eV (12%) on average, and by up to 1.6 eV. Finer k-points moved 16 layers' energies by at most 0.02 eV (0.3% on average). The layer is a perfect crystal with at most three molecules in its cell, on a flat face. So small a cell can space the heads unevenly, which overstates a layer's crowding. A real layer has disordered chains, domains and pinholes, and may rebuild the face, as thiolates do on Cu, Ag and Au by binding adatoms. The search started from the stated form of the head, with acidic protons free to move, so another form may be lower. No barrier to forming the layer, or to its falling apart, was calculated. The energies leave out the entropy that a gas loses on binding, and any solvent, so they don't by themselves say which density forms. ", "face": {"name": "bare Ta(110)", "made": "The slab was cut from the bulk crystal, with 4 atomic layers. The lowest 2 are held at the bulk's places. It keeps the lattice constants of r²SCAN+rVV10, and was relaxed again in each layer's own cell."}, "molecule": {"formula": "C₁₃H₂₃F₃O₂", "smiles": "OC(=O)CCCCCCCCCCCC(F)(F)F", "R": "12,12,12-trifluorododecyl"}, "equation": "R–COOH → RCOO* + ½ H₂", "notation": "* marks what is on the face, and a negative energy is downhill from the clean face and the gas. A tilt is from the face's normal, and the thickness runs from the clean face's highest atom to each molecule's highest, both other than H, and is averaged over the cell's molecules. The change of work function is that of the vacuum level over the face, against that under the slab.", "layers": [{"molecules_per_nm²": 4.35, "area_per_molecule_Å²": 23.0, "molecules_in_the_cell": 1, "k_points": "8×10", "energy_of_the_equation_per_molecule_eV": {"rev-vdW-DF2": -4.3, "r²SCAN+rVV10": -4.73, "optB88-vdW": -4.73, "BEEF-vdW": -3.68}, "energy_per_area_in_rev-vdW-DF2_eV_per_nm²": -18.7, "change_of_work_function_eV": {"rev-vdW-DF2": -0.34, "r²SCAN+rVV10": -0.51, "optB88-vdW": -0.27, "BEEF-vdW": -0.24}, "work_function_of_the_clean_slab_eV": {"rev-vdW-DF2": 4.98, "r²SCAN+rVV10": 5.01, "optB88-vdW": 4.99, "BEEF-vdW": 5.01}, "tilt_of_each_tail_degrees": [37], "thickness_Å": 15.5, "gauche_bonds_within_the_cell's_tails": 0, "each_molecule's_bonds_to_the_face_Å": ["O–Ta 2.13, O–Ta 2.16, O–Ta 2.20, O–Ta 2.23, O–Ta 2.34, C–Ta 2.37, C–Ta 2.41, C–Ta 2.73, O–Ta 2.86"], "packings_relaxed_with_the_potential": 224, "DFT's_other_packings_above_it_eV_per_molecule": [0.14, 0.27], "notes_on_the_results": {"doubts": ["A carboxylate has bent over, and binds through its carbon too, with two single C–O bonds. Its dipole is unlike the upright form's."]}}, {"molecules_per_nm²": 3.72, "area_per_molecule_Å²": 26.8, "molecules_in_the_cell": 2, "k_points": "4×8", "energy_of_the_equation_per_molecule_eV": {"rev-vdW-DF2": -4.48, "r²SCAN+rVV10": -4.9, "optB88-vdW": -4.92, "BEEF-vdW": -3.8}, "energy_per_area_in_rev-vdW-DF2_eV_per_nm²": -16.7, "change_of_work_function_eV": {"rev-vdW-DF2": -0.28, "r²SCAN+rVV10": -0.44, "optB88-vdW": -0.22, "BEEF-vdW": -0.18}, "work_function_of_the_clean_slab_eV": {"rev-vdW-DF2": 5.06, "r²SCAN+rVV10": 5.01, "optB88-vdW": 4.99, "BEEF-vdW": 5.01}, "tilt_of_each_tail_degrees": [48, 50], "thickness_Å": 13.3, "gauche_bonds_within_the_cell's_tails": 0, "each_molecule's_bonds_to_the_face_Å": ["O–Ta 2.10, O–Ta 2.20, O–Ta 2.21, O–Ta 2.26, O–Ta 2.27, C–Ta 2.34, C–Ta 2.42, C–Ta 2.73", "O–Ta 2.12, O–Ta 2.12, O–Ta 2.15, O–Ta 2.18, C–Ta 2.33, C–Ta 2.49, C–Ta 2.93"], "packings_relaxed_with_the_potential": 238, "notes_on_the_results": {"doubts": ["A carboxylate has bent over, and binds through its carbon too, with two single C–O bonds. Its dipole is unlike the upright form's."]}}, {"molecules_per_nm²": 3.26, "area_per_molecule_Å²": 30.7, "molecules_in_the_cell": 1, "k_points": "7×8", "energy_of_the_equation_per_molecule_eV": {"rev-vdW-DF2": -4.71, "r²SCAN+rVV10": -5.13, "optB88-vdW": -5.16, "BEEF-vdW": -4.11}, "energy_per_area_in_rev-vdW-DF2_eV_per_nm²": -15.3, "change_of_work_function_eV": {"rev-vdW-DF2": -0.67, "r²SCAN+rVV10": -0.84, "optB88-vdW": -0.63, "BEEF-vdW": -0.58}, "work_function_of_the_clean_slab_eV": {"rev-vdW-DF2": 5.0, "r²SCAN+rVV10": 5.0, "optB88-vdW": 4.98, "BEEF-vdW": 5.0}, "tilt_of_each_tail_degrees": [54], "thickness_Å": 12.4, "gauche_bonds_within_the_cell's_tails": 0, "each_molecule's_bonds_to_the_face_Å": ["O–Ta 2.10, O–Ta 2.13, O–Ta 2.16, O–Ta 2.17, C–Ta 2.32, C–Ta 2.48, C–Ta 2.99"], "packings_relaxed_with_the_potential": 234, "DFT's_other_packings_above_it_eV_per_molecule": [0.03, 0.06, 0.11], "notes_on_the_results": {"doubts": ["A carboxylate has bent over, and binds through its carbon too, with two single C–O bonds. Its dipole is unlike the upright form's."]}}], "between_the_densities": {"molecules_per_nm²_with_the_lowest_energy_per_molecule": {"rev-vdW-DF2": 3.26, "r²SCAN+rVV10": 3.26, "optB88-vdW": 3.26, "BEEF-vdW": 3.26}, "one_density_is_within_0.05_eV_of_the_lowest_in_every_method": true, "energy_of_each_added_molecule_eV": {"from 3.26 to 3.72 per nm²": {"rev-vdW-DF2": -2.9, "r²SCAN+rVV10": -3.3, "optB88-vdW": -3.2, "BEEF-vdW": -1.6}, "from 3.72 to 4.35 per nm²": {"rev-vdW-DF2": -3.2, "r²SCAN+rVV10": -3.7, "optB88-vdW": -3.6, "BEEF-vdW": -2.9}}, "note": "An added molecule's energy is a small difference between two layers, which magnifies their errors several times."}, "structure_of_one_layer": {"molecules_per_nm²": 4.35, "cell_Å": [[4.754, 2.689, 0.0], [-3.803, 2.689, 0.0], [0.0, 0.0, 42.0]], "atoms_Å": ["Ta 0.95 1.34 1.00 held", "Ta 1.90 2.69 3.33 held", "Ta -1.89 1.32 5.61", "Ta -0.98 2.61 7.89", "Ta 0.00 4.03 1.00 held", "Ta 0.00 0.00 3.33 held", "Ta 0.96 1.33 5.67", "Ta 1.94 2.71 7.96", "Ta -1.90 1.34 1.00 held", "Ta -0.95 2.69 3.33 held", "Ta 0.01 4.03 5.67", "Ta -0.06 -0.06 8.01", "O 0.52 3.61 9.38", "C -0.52 4.55 9.76", "O -1.75 3.89 9.45", "C -0.50 4.96 11.21", "C 0.68 5.81 11.68", "C 0.49 6.23 13.13", "C 1.62 7.09 13.71", "C 1.37 7.50 15.16", "C 2.49 8.35 15.76", "C 2.22 8.77 17.20", "C 3.33 9.61 17.82", "C 3.04 10.01 19.27", "C 4.17 10.80 19.92", "C 3.86 11.11 21.39", "C 4.93 11.93 22.07", "F 5.17 13.13 21.43", "F 6.15 11.28 22.09", "F 4.62 12.22 23.36", "H -1.44 5.51 11.37", "H -0.57 4.03 11.82", "H 0.77 6.71 11.03", "H 1.63 5.26 11.56", "H -0.47 6.79 13.22", "H 0.36 5.33 13.76", "H 2.57 6.53 13.64", "H 1.75 7.99 13.08", "H 1.22 6.60 15.78", "H 0.41 8.06 15.22", "H 2.63 9.26 15.14", "H 3.44 7.79 15.70", "H 2.07 7.86 17.82", "H 1.26 9.33 17.26", "H 3.49 10.52 17.21", "H 4.29 9.05 17.78", "H 2.84 9.10 19.86", "H 2.11 10.60 19.31", "H 4.35 11.74 19.37", "H 5.11 10.22 19.86", "H 3.74 10.19 21.98", "H 2.93 11.68 21.48"]}, "run_times": ["rev-vdW-DF2 relaxation of a molecule in VASP, with the learned potential PET-MAD-S choosing the steps, 2 runs (41 atoms): 472 to 849 s each on 32 vCPUs (AMD EPYC).", "single points of a molecule in VASP, in rev-vdW-DF2, optB88-vdW, BEEF-vdW (41 atoms): 527 s on 32 vCPUs (AMD EPYC).", "single points of a molecule in VASP, in r²SCAN+rVV10 (41 atoms): 388 s on 32 vCPUs (Intel Xeon).", "rev-vdW-DF2 relaxation of a molecule in VASP, with the learned potential PET-MAD-S choosing the steps (2 atoms): 160 s on 8 vCPUs (AMD EPYC).", "single points of a molecule in VASP, in rev-vdW-DF2, optB88-vdW, BEEF-vdW (2 atoms): 206 s on 8 vCPUs (AMD EPYC).", "single points of a molecule in VASP, in r²SCAN+rVV10 (2 atoms): 183 s on 8 vCPUs (AMD EPYC).", "search over packings with the learned potential PET-MAD-S and D3, 12 runs (22 to 56 atoms): 88 to 595 s each on 16 vCPUs (AMD EPYC, Intel Xeon).", "rev-vdW-DF2 relaxation in VASP, with the learned potential PET-MAD-S choosing the steps, 13 runs (52 to 108 atoms): 1,038 to 4,404 s each on 32 vCPUs (AMD EPYC, Intel Xeon).", "rev-vdW-DF2 relaxation in VASP, with the learned potential PET-MAD-S choosing the steps, 8 runs (12 to 28 atoms): 560 to 2,085 s each on 16 vCPUs (AMD EPYC, Intel Xeon).", "single points in VASP, in rev-vdW-DF2, optB88-vdW, BEEF-vdW, 4 runs (52 to 108 atoms): 2,048 to 3,080 s each on 32 vCPUs (Intel Xeon).", "single points in VASP, in r²SCAN+rVV10, 6 runs (12 to 108 atoms): 2,478 to 6,320 s each on 32 vCPUs (AMD EPYC, Intel Xeon).", "single points in VASP, in rev-vdW-DF2, with spin, 3 runs (52 to 108 atoms): 707 to 2,945 s each on 32 vCPUs (AMD EPYC, Intel Xeon).", "single points in VASP, in rev-vdW-DF2, optB88-vdW, BEEF-vdW, 4 runs (12 to 28 atoms): 1,809 to 4,039 s each on 16 vCPUs (AMD EPYC).", "search over packings with the learned potential PET-MAD-S and D3, 6 runs (48 to 108 atoms): 247 to 543 s each on 32 vCPUs (AMD EPYC, Intel Xeon)."]}